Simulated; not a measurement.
{"property": "how strain changes a point defect's energies", "host": "crystalline InGaZnO4 with Ga and Zn ordered", "formula": "InGaZnO4", "defect": "Li on a site of Zn paired with an interstitial F", "symbol": "Li_Zn–F_i", "method": "Plane-wave PAW DFT, in a supercell of 168 sites with one k-point away from Γ, Gaussian smearing of 0.01 eV and no symmetry, at 0 K and without vibrations, dispersion or spin–orbit coupling. Each charge starts from its own lowest site, structure and spin, which a search of many sites, rebonded shapes and random moves had found in r²SCAN and HSE06, without strain and with an older build. HSE06 relaxed the atoms to 0.005 eV/Å without strain, and to 0.01 at each strain of the series. DD-r²SCAN and r²SCAN each moved the atoms again, without strain. Each method has its own lattice and elastic constants, and its cutoff's middle is 510 eV in HSE06, 570 eV in DD-r²SCAN and 570 eV in r²SCAN. DD-r²SCAN is a dielectric-dependent global hybrid on r²SCAN, whose 24.7% of exact exchange is the inverse of r²SCAN's optical permittivity. Each relaxed cell was searched for lower electronic states, with an open shell's net spin held. A strained one starts from the unstrained structure and magnetic order, so another form may come lower under strain. Dipoles come from the stress less the perfect supercell's, averaged over the defect's own symmetry. Charged formation energies have Kumagai and Oba's correction, with r²SCAN's static permittivity and its slope in the strain. Their dipoles take the band edge's own slope, in place of the program's estimated offset.", "known_error": "Against measurements, and as a share of their mean size, HSE06 missed the volumes of 12 dopants in Si, Ge, GaAs and diamond by 20% on average, the pressure shifts of 16 levels in Si, Ge, GaAs and InP by 19%, and the traceless dipoles of 6 defects in Si and diamond by 26%, with every clear sign right. Most of those levels' shifts are largely the band's own. No other host was checked, and so no oxide or nitride.", "definitions": "Strain and stress are positive in tension. The conventional cell's a lies along x and its b in the plane of x and y, and tensors are listed as xx, yy, zz, yz, xz and xy. The elastic dipole is minus the formation energy's slope in the strain, with the atoms' chemical potentials fixed. The relaxation volume is that energy's slope in the pressure, where 1 Å³ is 6.24 meV/GPa. It's the crystal's change of volume at a fixed number of sites. An atom's listed neighbours are only its nearest, and may leave out bonds that are over about a tenth longer. A charged defect's values depend on where its electrons go, and have the Fermi level tied to the valence band's top unless they name the conduction band. Where a strain splits either edge, dipoles and slopes take its mean, while the series takes the highest valence state and the lowest conduction one. Under biaxial strain the crystal is a film on the named plane with a free face, and under uniaxial stress a bar along the named direction with free sides, both by linear elasticity. The values hold only for the printed form and its copies under the host's symmetry. Any form on an unlike site or along an unlike bond wasn't strained, though it can lie close in energy and have slopes of the other sign.", "notes": ["At the charge -2: In the search this pair lay above its separated parts at every Fermi level, so it isn't bound, and would last only while they can't move.", "By the search it can also take the charge 0, +1 and +2, at which it wasn't strained.", "All the methods share a supercell and k-point that needn't have the host's symmetry. Where an unpaired electron has nearly equal orbitals to choose from, that can pick one or turn the dipole."], "host_crystal": {"space_group": "P2/m", "a_b_c_Å": {"HSE06": [5.751, 3.292, 8.862], "DD-r²SCAN": [5.718, 3.272, 8.774], "r²SCAN": [5.758, 3.296, 8.828]}, "β_in_HSE06_degrees": 103.1, "volume_per_atom_Å3": {"HSE06": 11.67, "DD-r²SCAN": 11.42, "r²SCAN": 11.65}, "bulk_modulus_GPa": {"HSE06": 171, "DD-r²SCAN": 189, "r²SCAN": 176}, "elastic_constants_in_HSE06_GPa": {"C11": 278, "C12": 146, "C13": 133, "C15": 8, "C22": 283, "C23": 132, "C25": -10, "C33": 206, "C35": 2, "C44": 73, "C46": -11, "C55": 71, "C66": 66}, "band_gap_eV": {"HSE06": 3.03, "DD-r²SCAN": 4.2, "r²SCAN": 1.79}, "gap_under_pressure_meV_per_GPa": {"HSE06": 23.1, "DD-r²SCAN": 23.0, "r²SCAN": 19.7}, "dipole_to_add_per_unit_charge_for_the_conduction_band_in_HSE06_eV": [6.1, 8.3, 1.0, 0.0, 0.0, 0.0]}, "states": [{"charge": -1, "net_spin_μB": 1, "structure_in_HSE06": {"point_group_within_0.04_Å": "1", "in_words": "One F lies between the sites, with 1 Li at 1.80 Å, 1 Ga at 1.87 Å and 1 Zn at 2.14 Å. One Li has 1 F at 1.80 Å and 3 O at 1.96 to 1.99 Å, and lies 0.24 Å from a site of Zn, which in the perfect crystal has 5 neighbours at a mean 2.06 Å. One O has 1 Ga at 1.82 Å, 1 Zn at 2.12 Å, 1 Ga at 2.14 Å and 1 F at 2.19 Å, and lies 0.57 Å from a site of O, which in the perfect crystal has 4 neighbours at a mean 2.04 Å. The largest moments, in μB, are 0.66 on O.", "nearest_atoms_Å": ["O 1.30 -0.66 0.42", "F -0.01 0.96 -0.23", "Li -1.29 -0.30 -0.19", "Ga 1.96 -2.25 -0.21", "Ga 1.80 1.37 -0.03", "O -2.12 -2.02 0.26", "O -1.04 -0.41 -2.16", "O -2.30 1.35 0.32", "Zn 0.78 -0.36 2.45", "Zn -1.04 2.83 -0.13"]}, "Bader_charges_and_volumes_in_HSE06": "F -0.78 e and 10.6 Å³; Li +0.90 e and 3.0 Å³; O -0.89 e and 12.9 Å³; the perfect host's Ga +1.99 e and 8.0 Å³; the perfect host's In +1.98 e and 11.6 Å³; the perfect host's O -1.33 e and 13.1 Å³; the perfect host's Zn +1.35 e and 9.8 Å³", "elastic_dipole_eV": {"HSE06": [11.9, 13.6, 2.6, 1.6, 0.0, -0.1], "DD-r²SCAN": [12.2, 14.2, 2.1, 1.5, 0.1, 0.2], "r²SCAN": [10.5, 11.8, 0.3, 1.5, 0.4, 0.2]}, "relaxation_volume_Å3": {"HSE06": 7.0, "DD-r²SCAN": 6.6, "r²SCAN": 5.5}, "relaxation_volume_with_the_Fermi_level_at_the_conduction_band_Å3": {"HSE06": 3.3, "DD-r²SCAN": 2.9, "r²SCAN": 2.3}, "slopes_of_the_formation_energy": {"meV_per_%_of_biaxial_strain": {"(0 0 1)": {"HSE06": -222, "DD-r²SCAN": -238, "r²SCAN": -220}}, "meV_per_%_of_strain_under_uniaxial_stress": {"[1 0 0]": {"HSE06": -65, "DD-r²SCAN": -64, "r²SCAN": -63}}}}, {"charge": -2, "net_spin_μB": 0, "structure_in_HSE06": {"point_group_within_0.1_Å": "1", "in_words": "One Li has 1 F at 1.82 Å and 3 O at 2.02 to 2.11 Å, and lies on a site of Zn, which in the perfect crystal has 5 neighbours at a mean 2.06 Å. One F lies between the sites, with 1 Li at 1.82 Å, 1 Ga at 1.92 Å and 1 Zn at 2.00 Å. The host's other largest moves are O by 0.33 Å.", "nearest_atoms_Å": ["Li -0.47 0.75 0.23", "F 0.47 -0.75 -0.23", "Ga 2.30 -0.81 0.34", "Zn -0.47 -2.43 0.30", "O -0.47 0.90 -1.78", "O -1.51 2.46 0.69", "O -1.69 -0.89 0.78", "O 1.74 0.97 0.71"]}, "Bader_charges_and_volumes_in_HSE06": "Li +0.90 e and 3.0 Å³; F -0.82 e and 10.1 Å³", "elastic_dipole_eV": {"HSE06": [10.4, 14.7, -0.3, -0.5, 0.1, 0.6], "DD-r²SCAN": [10.3, 14.9, -1.4, -0.5, 0.2, 0.6], "r²SCAN": [8.9, 13.1, -2.5, -0.5, 0.5, 0.6]}, "relaxation_volume_Å3": {"HSE06": 5.4, "DD-r²SCAN": 4.8, "r²SCAN": 4.2}, "relaxation_volume_with_the_Fermi_level_at_the_conduction_band_Å3": {"HSE06": -1.9, "DD-r²SCAN": -2.5, "r²SCAN": -2.1}, "slopes_of_the_formation_energy": {"meV_per_%_of_biaxial_strain": {"(0 0 1)": {"HSE06": -255, "DD-r²SCAN": -270, "r²SCAN": -250}}, "meV_per_%_of_strain_under_uniaxial_stress": {"[1 0 0]": {"HSE06": -60, "DD-r²SCAN": -57, "r²SCAN": -54}}}}], "levels": [{"transition": "(-1/-2)", "above_the_valence_band_eV": {"HSE06": 1.53, "DD-r²SCAN": 2.1, "r²SCAN": 0.74}, "growth_of_its_distance_from_the_valence_band_meV_per_GPa": {"HSE06": -10, "DD-r²SCAN": -11, "r²SCAN": -8}, "growth_of_its_distance_from_the_conduction_band_meV_per_GPa": {"HSE06": 33, "DD-r²SCAN": 34, "r²SCAN": 28}}], "agreement_of_the_methods": "Each of the defect's volumes and slopes has 3 methods. Of the 10 that aren't close to zero, they agree on every sign, and their range is a median 19% of the largest size. They agree on the order of the charges' volumes. With r²SCAN in a supercell of 336 sites with its own shape and k-point, the relaxation volume of the charge -1 is 5.5 Å³ against 5.5, which differs by 0% of the host's volume per atom. Its dipole's components change by up to 0.1 eV and its principal values by 0.1, of at most 12.0. With r²SCAN in a supercell of 336 sites with its own shape and k-point, the relaxation volume of the charge -2 is 4.2 Å³ against 4.2, which differs by 0% of the host's volume per atom. Its dipole's components change by up to 0.2 eV and its principal values by 0.2, of at most 13.1.", "series_in_HSE06": {"hydrostatic_pressure": {"volume_change_%": [-1.5, 0.0, 1.5], "pressure_GPa": [2.68, 0.0, -2.45], "band_gap_eV": [3.092, 3.032, 2.974], "charge_-1": {"change_in_formation_energy_meV": [106, 0, -118], "mean_distance_from_F_to_its_1_nearest_Li_Å": [1.79, 1.797, 1.805], "mean_distance_from_Li_to_its_1_nearest_F_Å": [1.79, 1.797, 1.805]}, "charge_-2": {"change_in_formation_energy_meV": [77, 0, -100], "mean_distance_from_Li_to_its_1_nearest_F_Å": [1.831, 1.823, 1.815], "mean_distance_from_F_to_its_1_nearest_Li_Å": [1.831, 1.823, 1.815]}, "(-1/-2)_above_the_valence_band_eV": [1.504, 1.534, 1.552]}, "biaxial_strain_on_(0 0 1)": {"strain_%": [-2.0, -1.0, 0.0, 1.0, 2.0], "stress_GPa": [-5.47, -2.64, 0.0, 2.47, 4.77], "volume_change_per_unit_strain": 0.71, "band_gap_eV": [3.303, 3.166, 3.032, 2.904, 2.783], "rise_of_the_valence_top_beyond_its_mean_slope_meV": [0, 0, 0, -1, -5], "charge_-1": {"change_in_formation_energy_meV": [433, 219, 0, -221, -442], "mean_distance_from_F_to_its_1_nearest_Li_Å": [1.764, 1.78, 1.797, 1.817, 1.836], "mean_distance_from_Li_to_its_1_nearest_F_Å": [1.764, 1.78, 1.797, 1.817, 1.836]}, "charge_-2": {"change_in_formation_energy_meV": [461, 244, 0, -264, -548], "mean_distance_from_Li_to_its_1_nearest_F_Å": [1.831, 1.826, 1.823, 1.822, 1.825], "mean_distance_from_F_to_its_1_nearest_Li_Å": [1.831, 1.826, 1.823, 1.822, 1.825]}, "(-1/-2)_above_the_valence_band_eV": [1.562, 1.559, 1.534, 1.491, 1.428]}, "uniaxial_stress_along_[1 0 0]": {"strain_%": [-1.0, 0.0, 1.0], "stress_GPa": [-1.73, 0.0, 1.7], "volume_change_per_unit_strain": 0.24, "band_gap_eV": [3.063, 3.032, 3.002], "charge_-1": {"change_in_formation_energy_meV": [66, 0, -64], "mean_distance_from_F_to_its_1_nearest_Li_Å": [1.791, 1.797, 1.803], "mean_distance_from_Li_to_its_1_nearest_F_Å": [1.791, 1.797, 1.803]}, "charge_-2": {"change_in_formation_energy_meV": [59, 0, -61], "mean_distance_from_Li_to_its_1_nearest_F_Å": [1.827, 1.823, 1.819], "mean_distance_from_F_to_its_1_nearest_Li_Å": [1.827, 1.823, 1.819]}, "(-1/-2)_above_the_valence_band_eV": [1.527, 1.534, 1.536]}}, "run_times": ["HSE06 relaxation and search for lower states of the perfect supercell, in the DFT code (168 atoms): 39 s on one H100.", "HSE06 relaxation and search for lower states, in the DFT code (169 atoms): 46 s on one H100.", "HSE06 relaxations and searches for lower states under strain of the perfect supercell, in the DFT code, 3 runs (168 atoms): 62 to 110 s each on one H200.", "HSE06 relaxations and searches for lower states under strain, in the DFT code, 2 runs (169 atoms): 236 to 248 s each on one H200.", "HSE06 relaxation and search for lower states, in the DFT code (169 atoms): 38 s on one H200.", "DD-r²SCAN relaxation and search for lower states of the perfect supercell, in the DFT code (168 atoms): 48 s on one H200.", "DD-r²SCAN relaxation and search for lower states, in the DFT code, 2 runs (169 atoms): 47 to 58 s each on one H200.", "r²SCAN relaxation and search for lower states of the perfect supercell, in the DFT code (168 atoms): 88 s on 16 vCPUs (AMD EPYC).", "r²SCAN relaxation and search for lower states, in the DFT code, 2 runs (169 atoms): 133 to 214 s each on 16 vCPUs (AMD EPYC).", "r²SCAN relaxation and search for lower states of the perfect supercell, in the DFT code (336 atoms): 210 s on 32 vCPUs (AMD EPYC).", "r²SCAN relaxation and search for lower states, in the DFT code, 2 runs (337 atoms): 352 to 662 s each on 32 vCPUs (AMD EPYC)."]}